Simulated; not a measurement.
{"material": "P6₃mc ZnO(10-10) on Imma Zn₂SnO₄(101) [spinel (111)]", "family": "junctions of semiconductors and insulators", "design": {"substrate": "Zn2SnO4", "film": "ZnO", "fit": 1}, "method": "One abrupt interface between two stoichiometric slabs in vacuum, at 0 K, with the film strained to the substrate. Indices are on the axes of each space group's standard setting. Each crystal was relaxed beforehand in r²SCAN+rVV10 in VASP. The learned potential PET-MAD ranked its faces and endings, and with D3 chose the arrangement, and but for magnetic metals and some other magnets set the film's thinning and inner displacements and each slab's far face, which DFT holds as they are. r²SCAN+rVV10 in our DFT code (PAW, 480 eV, dipole correction) relaxed up to 6 Å on each side of the interface, and the same atoms of each slab alone, for up to three pairs of endings. The values are those of the pair with the highest work of separation less the cost of its two cuts, which is the potential's less what the bare slabs gain in DFT. Band edges are those of the unstrained bulk crystals in HSE06, plus any spin–orbit shift from r²SCAN in VASP, lined up by the atoms' potentials in each slab's middle, and followed to the interface along any field there.", "check_against_measurements": {"summary": "The valence offsets were compared with published measurements on 103 pairs, whatever face was measured, and the conduction offsets on 40, many of them derived from measured gaps. They were 0.91 and 0.93 eV off (root mean square). Half of the valence offsets were within 0.38 eV, but 19 missed by over 1 eV, and the worst by 3.9 eV. Sorted afterwards, those with a face that is said to be made neutral by a partly filled plane, or with a warning of a field, did no better than predicting no change, and those with a gap of over 6 eV were about 1.2 eV off. The work and the dipole are unchecked. About a fifth of the library was added after this comparison: most of its magnets, ordered alloys and semimetals, every crystal of over 24 atoms, and those with Pr, Nd or a noble gas.", "properties": {"valence offset": {"bar": "missed, with a mean error in a change of 0.92 eV, against a bar of 0.35 and 1.76 for predicting no change", "least_change_taken_as_resolved": "0.95 eV"}, "conduction offset": {"bar": "missed, with a mean error in a change of 0.70 eV, against a bar of 0.35 and 1.42 for predicting no change", "least_change_taken_as_resolved": "0.95 eV"}}}, "known_limit": "Our DFT code often warns that a k-mesh, which is shifted off Γ, lacks the crystal's symmetry. For 107 bulk crystals with that warning, the HSE06 gaps were within 0.1 eV of VASP's. Its effect on the slabs is untested.", "warnings": ["Zn₂SnO₄ is a small ordered cell, which stands for a crystal whose mixed atoms are usually disordered. Its gap and band edges may differ from a random one's by a few tenths of an eV.", "Nothing tests how far the two crystals would react in time, or whether this interface could be grown. Other faces, endings or oxygen contents can give very different values."], "caution": "Some of these results are doubtful; see the notes after them.", "substrate": {"formula": "Zn2SnO4", "space_group": "Imma", "lattice_lengths_A": [5.984, 6.236, 8.66], "face": "(101)", "cells_in_the_ending": 2, "outer_planes_before_relaxing": "Zn, Zn₂ at 0.7 Å, O₈ at 1.3 Å, Zn₂Sn₄ at 2.5 Å", "on_the_relaxed_bare_face": "each element's outermost atom lies at a depth of 0.0 Å for Zn, 0.3 Å for O and 1.5 Å for Sn", "hse06_gap_eV": 2.82, "r2scan_rvv10_gap_without_spin_orbit_coupling_eV": 1.53, "spin_orbit_coupling_included": true, "bare_ionisation_energy_eV": 7.36, "bare_electron_affinity_eV": 4.55}, "film": {"formula": "ZnO", "space_group": "P6_3mc", "lattice_lengths_A": [3.232, 3.232, 5.202], "face": "(10-10)", "cells_in_the_ending": 1, "outer_planes_before_relaxing": "ZnO, ZnO at 0.9 Å, ZnO at 2.8 Å", "on_the_relaxed_bare_face": "each element's outermost atom lies at a depth of 0.0 Å for O and 0.4 Å for Zn", "note": "The lattice lengths are the unstrained crystal's, and the bare levels the strained film's.", "hse06_gap_eV": 2.52, "r2scan_rvv10_gap_without_spin_orbit_coupling_eV": 1.19, "spin_orbit_coupling_included": true, "bare_ionisation_energy_eV": 7.2, "bare_electron_affinity_eV": 4.67}, "fit": "4 cells of ZnO(10-10) on 2 of Zn₂SnO₄(101), with [1-213] along [1-1-1], in 65.6 Å² and 268 atoms; the film is strained by +1.2% and −3.5% in the plane and +1.5% along its normal", "values": {"valence_offset_eV": 0.77, "conduction_offset_eV": 0.47, "work_of_separation_J_per_m2": 1.86, "shortest_distance_across_A": 1.86, "interface_dipole_eV": 0.6, "alignment": "staggered (type II), with the lower conduction edge in Zn₂SnO₄ and the higher valence edge in ZnO"}, "standard_errors": {}, "definitions": {"valence_offset_eV": "The film's valence edge less the substrate's.", "conduction_offset_eV": "The film's conduction edge less the substrate's.", "work_of_separation_J_per_m2": "The energy to part the interface into two relaxed slabs, with the film still strained.", "shortest_distance_across_A": "The shortest distance between an atom of the substrate and one of the film.", "interface_dipole_eV": "How far joining raises the film's levels against the substrate's, from where a common vacuum level puts them."}, "search": ["the learned potential PET-MAD, with D3's dispersion, relaxed 32 placings, and has a work of separation of 1.86 J/m² for this one", "Zn₂SnO₄(101) is made neutral by a partly filled outer plane, and ends, before relaxing and in 2 cells of its face, in Zn, Zn₂ at 0.7 Å, O₈ at 1.3 Å, Zn₂Sn₄ at 2.5 Å", "ZnO ends, before relaxing and in one cell of its face, in ZnO, ZnO at 0.9 Å, ZnO at 2.8 Å", "Zn₂SnO₄'s indices are on its ordered cell's axes, and its (101) is the (111) face of its parent spinel"], "other_endings": [], "bonding": "shortest distance across 1.86 Å (O–Zn, the film's atom first); contacts within 1.17 times their covalent radii and 0.7 Å of both atoms' shortest: O–Zn 4.6 per nm² at 1.86–1.94 Å, Zn–O 6.1 per nm² at 2.06–2.16 Å", "structure": {"cell_A": [[-2.939, 5.365, 0.0], [-9.296, -5.365, 0.0], [0.0, 0.0, 60.48]], "symbols": "Zn Zn Zn O O O O O O O O Zn Sn Sn Zn Sn Sn O O O O O O O O Zn Zn Zn Zn Zn Zn O O O O O O O O Zn Sn Sn Zn Sn Sn O O O O O O O O Zn Zn Zn Zn Zn Zn O O O O O O O O Zn Sn Sn Zn Sn Sn O O O O O O O O Zn Zn Zn Zn Zn Zn O O O O O O O O Zn Sn Sn Zn Sn Sn O O O O O O O O Zn Zn Zn Zn Zn Zn O O O O O O O O Zn Sn Sn Zn Sn Sn O O O O O O O O Zn Zn Zn Zn O Zn O Zn O Zn O Zn O Zn O Zn O Zn O Zn O Zn O Zn O Zn O Zn O Zn O Zn O Zn O Zn O Zn O Zn O Zn O Zn O Zn O Zn O Zn O Zn O Zn O Zn O Zn O Zn O Zn O Zn O Zn O Zn O Zn O Zn O Zn O Zn O Zn O Zn O Zn O Zn O Zn O Zn O Zn O Zn O Zn O Zn O Zn O Zn O Zn O Zn O Zn O Zn O Zn O Zn O Zn O Zn O Zn O Zn O Zn O Zn O Zn O Zn O Zn O", "substrate_atoms": 140, "positions_from_the_learned_potential_A": [[-8.64, -0.34, 7.24], [-8.95, -3.84, 8.07], [-5.72, 1.66, 8.05], [-1.22, 0.62, 8.29], [-8.89, -1.94, 8.15], [-7.39, 0.72, 8.12], [-5.74, 3.48, 8.24], [-10.18, 0.59, 8.13], [-4.17, 0.65, 8.26], [-2.55, 3.33, 8.33], [-5.85, -1.99, 8.39], [-7.27, -1.12, 9.58], [-8.78, 1.63, 9.41], [-10.42, -1.15, 9.43], [-4.16, 4.21, 9.22], [-2.67, 1.54, 9.33], [-4.25, -1.08, 9.33], [-8.86, -0.19, 10.47], [-2.79, -0.18, 10.54], [-10.46, -2.86, 10.58], [-7.3, 2.49, 10.56], [-7.28, -2.9, 10.59], [-11.84, -0.32, 10.59], [-4.04, 2.52, 10.55], [-5.73, -0.32, 10.61], [-8.88, -3.86, 11.21], [-5.61, 1.56, 11.18], [-5.78, -1.98, 11.87], [-2.7, 3.38, 11.83], [-8.97, -0.12, 12.56], [-2.85, -0.12, 12.56], [-10.57, -1.11, 13.16], [-8.87, 1.76, 13.16], [-4.45, -1.11, 13.16], [-2.76, 1.76, 13.16], [-7.32, -1.1, 13.17], [-4.14, 4.26, 13.17], [-8.91, -3.78, 13.18], [-5.74, 1.59, 13.18], [-7.31, 2.52, 14.32], [-5.84, -0.16, 14.32], [-7.43, -2.85, 14.32], [-10.49, -2.85, 14.32], [-11.96, -0.16, 14.32], [-4.25, 2.52, 14.32], [-5.95, -1.91, 15.47], [-2.77, 3.45, 15.47], [-10.48, 0.78, 15.48], [-4.37, 0.78, 15.48], [-7.23, 0.78, 15.48], [-8.93, -2.08, 15.48], [-1.11, 0.78, 15.48], [-5.75, 3.28, 15.48], [-8.84, -0.2, 16.09], [-2.72, -0.2, 16.09], [-5.85, 1.65, 16.78], [-9.03, -3.71, 16.78], [-6.04, -1.86, 17.48], [-2.86, 3.51, 17.48], [-7.64, -2.84, 18.09], [-5.95, 0.02, 18.09], [-4.47, 2.52, 18.09], [-12.06, 0.02, 18.09], [-7.33, 2.53, 18.09], [-10.51, -2.84, 18.09], [-8.93, -0.15, 18.1], [-2.81, -0.15, 18.1], [-4.38, 0.79, 19.25], [-5.85, 3.47, 19.25], [-7.44, 0.79, 19.25], [-10.5, 0.79, 19.25], [-9.03, -1.9, 19.25], [-1.33, 0.79, 19.25], [-5.96, 1.72, 20.39], [-9.14, -3.65, 20.39], [-7.56, -0.96, 20.4], [-4.38, 4.41, 20.4], [-4.3, -0.95, 20.4], [-8.94, 1.55, 20.4], [-10.42, -0.95, 20.4], [-2.82, 1.55, 20.4], [-5.91, -1.94, 21.01], [-2.73, 3.43, 21.01], [-2.92, -0.08, 21.71], [-9.04, -0.08, 21.71], [-6.05, 1.77, 22.4], [-9.23, -3.59, 22.4], [-7.66, 0.79, 23.01], [-3.02, -1.71, 23.01], [-1.54, 0.79, 23.01], [-9.14, -1.71, 23.01], [-4.4, 0.8, 23.02], [-10.52, 0.8, 23.02], [-6.0, -1.88, 23.02], [-2.82, 3.48, 23.02], [-4.4, 4.42, 24.17], [-2.93, 1.73, 24.17], [-4.52, -0.95, 24.17], [-7.58, -0.95, 24.17], [-9.04, 1.73, 24.17], [-10.63, -0.95, 24.17], [-3.03, -0.02, 25.32], [-9.15, -0.02, 25.32], [-7.57, 2.67, 25.32], [-10.75, -2.69, 25.32], [-4.32, 2.68, 25.33], [-6.01, -0.18, 25.33], [-7.49, -2.69, 25.33], [-12.13, -0.18, 25.33], [-5.9, 1.69, 25.84], [-9.1, -3.68, 25.94], [-2.91, 3.53, 26.67], [-6.26, -1.73, 26.59], [-3.09, 0.08, 27.33], [-9.29, -0.0, 27.34], [-4.77, -0.88, 27.89], [-3.04, 1.93, 28.0], [-10.87, -0.95, 28.01], [-6.29, -3.44, 27.88], [-4.42, 4.4, 27.9], [-7.57, -0.92, 27.96], [-5.9, 1.67, 27.87], [-9.14, -3.63, 27.92], [-1.5, 2.73, 29.37], [-0.05, 0.04, 29.09], [-4.54, 2.69, 29.12], [-7.49, 2.62, 28.45], [-6.12, 0.0, 29.15], [-7.75, -2.69, 29.12], [-3.18, 3.67, 30.33], [-6.3, -1.68, 30.41], [-4.73, 0.98, 30.4], [-7.86, -4.39, 30.36], [-1.45, 0.94, 30.13], [-3.24, -1.84, 29.97], [-7.64, 1.02, 29.99], [-9.18, -1.86, 30.16], [-2.98, -0.02, 30.67], [-9.15, -0.05, 30.66], [-4.68, -2.67, 31.0], [-9.34, 0.07, 52.89], [-6.36, -1.7, 53.24], [-6.11, -0.03, 52.36], [-7.8, 0.97, 52.22], [-8.38, 1.32, 50.34], [-5.54, -0.36, 50.43], [-6.88, -1.38, 49.44], [-8.58, -0.37, 49.4], [-9.16, -0.03, 47.57], [-6.33, -1.7, 47.58], [-6.1, -0.02, 46.58], [-7.8, 0.98, 46.57], [-8.37, 1.32, 44.73], [-5.54, -0.36, 44.74], [-6.9, -1.37, 43.74], [-8.6, -0.36, 43.73], [-9.16, -0.03, 41.89], [-6.33, -1.7, 41.89], [-6.1, -0.02, 40.9], [-7.8, 0.98, 40.89], [-8.37, 1.32, 39.04], [-5.54, -0.36, 39.05], [-6.9, -1.37, 38.06], [-8.6, -0.36, 38.05], [-9.21, -0.01, 36.24], [-6.36, -1.7, 36.19], [-7.76, -2.68, 35.17], [-9.42, -1.66, 35.25], [-8.47, 1.34, 33.53], [-5.54, -0.38, 33.33], [-6.99, -1.31, 32.4], [-8.61, -0.28, 32.51], [-4.81, -2.61, 52.89], [-4.77, 0.99, 53.24], [-4.53, 2.66, 52.36], [-3.27, -1.71, 52.22], [-3.86, -1.36, 50.34], [-3.95, 2.32, 50.43], [-5.29, 1.3, 49.44], [-6.99, 2.31, 49.4], [-7.58, 2.66, 47.57], [-4.74, 0.98, 47.58], [-4.52, 2.66, 46.58], [-3.28, -1.7, 46.57], [-3.84, -1.37, 44.73], [-3.95, 2.32, 44.74], [-5.31, 1.32, 43.74], [-7.01, 2.32, 43.73], [-7.58, 2.66, 41.89], [-4.74, 0.98, 41.89], [-4.52, 2.66, 40.9], [-3.28, -1.7, 40.89], [-3.84, -1.37, 39.04], [-3.95, 2.32, 39.05], [-5.31, 1.32, 38.06], [-7.01, 2.32, 38.05], [-4.66, -2.69, 36.24], [-4.76, 0.99, 36.2], [-6.12, -0.02, 35.21], [-7.81, 0.98, 35.31], [-3.81, -1.32, 33.52], [-3.95, 2.33, 33.32], [-5.3, 1.32, 32.39], [-6.97, 2.29, 32.7], [-3.22, 0.07, 52.89], [-3.18, 3.67, 53.24], [-2.94, 5.34, 52.36], [-1.68, 0.97, 52.22], [-2.27, 1.32, 50.34], [-11.66, -0.36, 50.43], [-3.71, 3.99, 49.44], [-2.47, -0.37, 49.4], [-3.05, -0.03, 47.57], [-3.16, 3.66, 47.58], [-2.93, 5.34, 46.58], [-1.69, 0.98, 46.57], [-2.25, 1.32, 44.73], [-11.66, -0.36, 44.74], [-3.72, 4.0, 43.74], [-2.48, -0.36, 43.73], [-3.05, -0.03, 41.89], [-3.16, 3.66, 41.89], [-2.93, 5.34, 40.9], [-1.69, 0.98, 40.89], [-2.25, 1.32, 39.04], [-11.66, -0.36, 39.05], [-3.72, 4.0, 38.06], [-2.48, -0.36, 38.05], [-3.06, 0.0, 36.23], [-3.15, 3.69, 36.2], [-4.5, 2.67, 35.19], [-3.26, -1.71, 35.32], [-2.23, 1.32, 33.38], [-11.69, -0.27, 33.28], [-3.66, 3.99, 32.29], [-2.47, -0.42, 32.5], [-1.63, 2.76, 52.89], [-7.95, -4.38, 53.24], [-7.7, -2.71, 52.36], [-9.39, -1.71, 52.22], [-9.97, -1.36, 50.34], [-7.13, -3.05, 50.43], [-8.47, -4.06, 49.44], [-10.17, -3.06, 49.4], [-1.46, 2.66, 47.57], [-7.92, -4.39, 47.58], [-7.69, -2.71, 46.58], [-9.39, -1.7, 46.57], [-9.96, -1.37, 44.73], [-7.13, -3.05, 44.74], [-8.49, -4.05, 43.74], [-10.19, -3.05, 43.73], [-1.46, 2.66, 41.89], [-7.92, -4.39, 41.89], [-7.69, -2.71, 40.9], [-9.39, -1.7, 40.89], [-9.96, -1.37, 39.04], [-7.13, -3.05, 39.05], [-8.49, -4.05, 38.06], [-10.19, -3.05, 38.05], [-1.47, 2.67, 36.2], [-7.95, -4.35, 36.19], [-0.01, -0.0, 35.15], [-1.71, 0.98, 35.26], [-10.03, -1.32, 33.38], [-7.18, -3.02, 33.29], [-8.66, -3.93, 32.23], [-10.23, -2.98, 32.57]], "relaxed_positions_A": [[-8.64, -0.34, 7.24], [-8.95, -3.84, 8.07], [-5.72, 1.66, 8.05], [-1.22, 0.62, 8.29], [-8.89, -1.94, 8.15], [-7.39, 0.72, 8.12], [-5.74, 3.48, 8.24], [-10.18, 0.59, 8.13], [-4.17, 0.65, 8.26], [-2.55, 3.33, 8.33], [-5.85, -1.99, 8.39], [-7.27, -1.12, 9.58], [-8.78, 1.63, 9.41], [-10.42, -1.15, 9.43], [-4.16, 4.21, 9.22], [-2.67, 1.54, 9.33], [-4.25, -1.08, 9.33], [-8.86, -0.19, 10.47], [-2.79, -0.18, 10.54], [-10.46, -2.86, 10.58], [-7.3, 2.49, 10.56], [-7.28, -2.9, 10.59], [-11.84, -0.32, 10.59], [-4.04, 2.52, 10.55], [-5.73, -0.32, 10.61], [-8.88, -3.86, 11.21], [-5.61, 1.56, 11.18], [-5.78, -1.98, 11.87], [-2.7, 3.38, 11.83], [-8.97, -0.12, 12.56], [-2.85, -0.12, 12.56], [-10.57, -1.11, 13.16], [-8.87, 1.76, 13.16], [-4.45, -1.11, 13.16], [-2.76, 1.76, 13.16], [-7.32, -1.1, 13.17], [-4.14, 4.26, 13.17], [-8.91, -3.78, 13.18], [-5.74, 1.59, 13.18], [-7.31, 2.52, 14.32], [-5.84, -0.16, 14.32], [-7.43, -2.85, 14.32], [-10.49, -2.85, 14.32], [-11.96, -0.16, 14.32], [-4.25, 2.52, 14.32], [-5.95, -1.91, 15.47], [-2.77, 3.45, 15.47], [-10.48, 0.78, 15.48], [-4.37, 0.78, 15.48], [-7.23, 0.78, 15.48], [-8.93, -2.08, 15.48], [-1.11, 0.78, 15.48], [-5.75, 3.28, 15.48], [-8.84, -0.2, 16.09], [-2.72, -0.2, 16.09], [-5.85, 1.65, 16.78], [-9.03, -3.71, 16.78], [-6.04, -1.86, 17.48], [-2.86, 3.51, 17.48], [-7.64, -2.84, 18.09], [-5.95, 0.02, 18.09], [-4.47, 2.52, 18.09], [-12.06, 0.02, 18.09], [-7.33, 2.53, 18.09], [-10.51, -2.84, 18.09], [-8.93, -0.15, 18.1], [-2.81, -0.15, 18.1], [-4.38, 0.79, 19.25], [-5.85, 3.47, 19.25], [-7.44, 0.79, 19.25], [-10.5, 0.79, 19.25], [-9.03, -1.9, 19.25], [-1.33, 0.79, 19.25], [-5.96, 1.72, 20.39], [-9.14, -3.65, 20.39], [-7.56, -0.96, 20.4], [-4.38, 4.41, 20.4], [-4.3, -0.95, 20.4], [-8.94, 1.55, 20.4], [-10.42, -0.95, 20.4], [-2.82, 1.55, 20.4], [-5.91, -1.94, 21.01], [-2.73, 3.43, 21.01], [-2.92, -0.08, 21.71], [-9.04, -0.08, 21.71], [-6.05, 1.77, 22.4], [-9.23, -3.59, 22.4], [-7.66, 0.79, 23.01], [-3.02, -1.71, 23.01], [-1.54, 0.79, 23.01], [-9.14, -1.71, 23.01], [-4.4, 0.8, 23.02], [-10.52, 0.8, 23.02], [-6.0, -1.88, 23.02], [-2.82, 3.48, 23.02], [-4.4, 4.42, 24.17], [-2.93, 1.73, 24.17], [-4.52, -0.95, 24.17], [-7.58, -0.95, 24.17], [-9.04, 1.73, 24.17], [-10.63, -0.95, 24.17], [-3.03, -0.02, 25.32], [-9.15, -0.02, 25.32], [-7.57, 2.67, 25.32], [-10.75, -2.69, 25.32], [-4.32, 2.68, 25.33], [-6.01, -0.18, 25.33], [-7.49, -2.69, 25.33], [-12.13, -0.18, 25.33], [-5.9, 1.69, 25.86], [-9.1, -3.68, 25.95], [-2.91, 3.53, 26.67], [-6.26, -1.73, 26.6], [-3.09, 0.08, 27.33], [-9.29, -0.01, 27.34], [-4.78, -0.88, 27.89], [-3.05, 1.93, 28.0], [-10.87, -0.95, 28.01], [-6.29, -3.44, 27.88], [-4.42, 4.4, 27.9], [-7.57, -0.93, 27.95], [-5.91, 1.68, 27.87], [-9.15, -3.63, 27.92], [-1.51, 2.73, 29.39], [-0.05, 0.04, 29.09], [-4.55, 2.7, 29.12], [-7.5, 2.63, 28.46], [-6.12, 0.01, 29.15], [-7.75, -2.69, 29.11], [-3.18, 3.68, 30.32], [-6.3, -1.68, 30.4], [-4.73, 0.98, 30.4], [-7.87, -4.39, 30.35], [-1.46, 0.93, 30.13], [-3.24, -1.84, 29.98], [-7.64, 1.02, 29.99], [-9.18, -1.85, 30.15], [-2.99, -0.02, 30.67], [-9.16, -0.04, 30.66], [-4.68, -2.67, 31.02], [-9.34, 0.08, 52.9], [-6.35, -1.69, 53.25], [-6.11, -0.02, 52.37], [-7.79, 0.98, 52.23], [-8.38, 1.33, 50.35], [-5.53, -0.36, 50.44], [-6.88, -1.37, 49.45], [-8.58, -0.36, 49.4], [-9.16, -0.02, 47.57], [-6.33, -1.7, 47.58], [-6.1, -0.02, 46.59], [-7.8, 0.99, 46.58], [-8.36, 1.32, 44.73], [-5.53, -0.35, 44.74], [-6.89, -1.36, 43.75], [-8.59, -0.36, 43.74], [-9.16, -0.02, 41.89], [-6.33, -1.7, 41.9], [-6.1, -0.02, 40.91], [-7.8, 0.99, 40.9], [-8.36, 1.32, 39.05], [-5.53, -0.35, 39.06], [-6.89, -1.36, 38.06], [-8.59, -0.36, 38.05], [-9.21, -0.01, 36.25], [-6.36, -1.7, 36.19], [-7.76, -2.68, 35.17], [-9.41, -1.65, 35.25], [-8.48, 1.34, 33.55], [-5.54, -0.38, 33.33], [-7.0, -1.31, 32.41], [-8.61, -0.27, 32.51], [-4.81, -2.6, 52.9], [-4.76, 0.99, 53.25], [-4.52, 2.66, 52.37], [-3.26, -1.7, 52.23], [-3.85, -1.35, 50.35], [-3.94, 2.33, 50.44], [-5.29, 1.31, 49.45], [-6.99, 2.32, 49.4], [-7.57, 2.66, 47.57], [-4.74, 0.99, 47.58], [-4.51, 2.67, 46.59], [-3.27, -1.7, 46.58], [-3.84, -1.36, 44.73], [-3.94, 2.33, 44.74], [-5.3, 1.32, 43.75], [-7.0, 2.33, 43.74], [-7.57, 2.66, 41.89], [-4.74, 0.99, 41.9], [-4.51, 2.67, 40.91], [-3.27, -1.7, 40.9], [-3.84, -1.36, 39.05], [-3.94, 2.33, 39.06], [-5.3, 1.32, 38.06], [-7.0, 2.33, 38.05], [-4.66, -2.69, 36.24], [-4.75, 0.99, 36.2], [-6.12, -0.01, 35.22], [-7.81, 0.98, 35.32], [-3.81, -1.32, 33.54], [-3.95, 2.33, 33.32], [-5.31, 1.32, 32.4], [-6.97, 2.29, 32.72], [-3.22, 0.08, 52.9], [-3.17, 3.68, 53.25], [-2.93, 5.35, 52.37], [-1.67, 0.98, 52.23], [-2.26, 1.33, 50.35], [-11.65, -0.36, 50.44], [-3.7, 3.99, 49.45], [-2.46, -0.36, 49.4], [-3.04, -0.02, 47.57], [-3.15, 3.67, 47.58], [-2.92, 5.35, 46.59], [-1.68, 0.99, 46.58], [-2.25, 1.32, 44.73], [-11.65, -0.35, 44.74], [-3.72, 4.01, 43.75], [-2.47, -0.36, 43.74], [-3.04, -0.02, 41.89], [-3.15, 3.67, 41.9], [-2.92, 5.35, 40.91], [-1.68, 0.99, 40.9], [-2.25, 1.32, 39.05], [-11.65, -0.35, 39.06], [-3.72, 4.01, 38.06], [-2.47, -0.36, 38.05], [-3.05, 0.01, 36.24], [-3.15, 3.69, 36.2], [-4.49, 2.67, 35.2], [-3.25, -1.7, 35.33], [-2.23, 1.32, 33.38], [-11.69, -0.26, 33.28], [-3.66, 3.99, 32.3], [-2.47, -0.42, 32.5], [-1.63, 2.77, 52.9], [-7.94, -4.37, 53.25], [-7.7, -2.7, 52.37], [-9.38, -1.7, 52.23], [-9.97, -1.35, 50.35], [-7.12, -3.04, 50.44], [-8.47, -4.05, 49.45], [-10.17, -3.05, 49.4], [-1.45, 2.66, 47.57], [-7.92, -4.38, 47.58], [-7.69, -2.7, 46.59], [-9.39, -1.7, 46.58], [-9.95, -1.36, 44.73], [-7.12, -3.04, 44.74], [-8.48, -4.04, 43.75], [-10.18, -3.04, 43.74], [-1.45, 2.66, 41.89], [-7.92, -4.38, 41.9], [-7.69, -2.7, 40.91], [-9.39, -1.7, 40.9], [-9.95, -1.36, 39.05], [-7.12, -3.04, 39.06], [-8.48, -4.04, 38.06], [-10.18, -3.04, 38.05], [-1.46, 2.67, 36.21], [-7.95, -4.35, 36.19], [-0.01, 0.0, 35.16], [-1.7, 0.99, 35.26], [-10.03, -1.32, 33.39], [-7.19, -3.02, 33.29], [-8.67, -3.92, 32.23], [-10.25, -2.97, 32.54]], "largest_force_eV_per_A": 0.071}, "notes_on_the_results": {"warnings": ["Zn₂SnO₄'s bare levels, and so the dipole, are those of its partly filled plane, and may be far from a real surface's. So may the line-up, where the crystals hardly bond.", "The joined cell has rearranged, moving an atom of Zn in Zn₂SnO₄ by 1.8 Å, and another search could end elsewhere.", "Alone, the slab of Zn₂SnO₄ has rearranged, moving an atom of Zn by 1.8 Å, much as in the joined cell. Its bare levels are that slab's, and the work is measured against it."]}, "run_times": ["structure search with the learned potential PET-MAD and D3 (268 atoms): 683 s on 16 vCPUs (AMD EPYC).", "r²SCAN+rVV10 potentials and edges of a bulk crystal in our DFT code, 2 runs (4 to 14 atoms): 4 to 10 s each on 16 vCPUs (AMD EPYC).", "HSE06 band edges of a bulk crystal in our DFT code, 2 runs (4 to 14 atoms): 13 to 15 s each on 16 vCPUs (AMD EPYC, Intel Xeon).", "r²SCAN+rVV10 relaxation of a slab in our DFT code, 3 runs (128 to 268 atoms): 76 to 1,332 s each on 16 vCPUs (AMD EPYC).", "r²SCAN+rVV10 single point of a slab in our DFT code, 3 runs (128 to 268 atoms): 71 to 316 s each on 16 vCPUs (AMD EPYC)."]}